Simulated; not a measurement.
{"formula": "Zr3MnIr2", "space_group": "P4/mmm", "property": "magnetic ground state among collinear orders", "method": {"name": "r²SCAN", "program": "dft", "known_error": "On metals of V to Ni other than oxides and halides in our tests, it told rightly whether a magnet has a net moment or is an antiferromagnet in 82 of 96, made strong magnets' net moments 14% too large on average, and gave moments to 13 of 22 that have no magnetic order. Its competing phases and elements may have used any of our builds. Put on one zero, their energies agreed within 0.13 meV per atom in nine of ten, but about one magnetic run in fifty ended in another state."}, "notes": ["The moments are spins alone, and a site's is that within a sphere whose radius is about 0.4 of its atom's shortest bond.", "A label such as Zr2 counts that element's sites, in the structure's order.", "The values with spin–orbit coupling rest on a further run, with no atom moved and the spins started along c. All the others leave it out.", "Plain r²SCAN's moments in the antiferromagnetic metals that we tested were about right where the measured ones are large, but 1 to 2 μB too high where those are about 2 μB or less. Plain r²SCAN also gives moments, small or large, to many metals that have no magnetic order."], "caution": "Some of these results are doubtful; see the notes after them.", "values": {"magnetic_order": "antiferromagnetic", "kind_of_order_is_decided_in_this_method": true, "net_moment_μB_per_formula_unit": 0.0, "site_moments_μB": {"Zr2": [0.39, -0.39], "Mn": [3.56, -3.56], "Ir": [0.08, -0.08]}, "with_spin_orbit": {"sizes_of_spin_moments_μB": {"Zr": {"from": 0.0, "to": 0.39}, "Mn": 3.56}}, "without_it_on_the_same_k_points": {"sizes_of_spin_moments_μB": {"Zr": {"from": 0.0, "to": 0.39}, "Mn": 3.56}}, "list_of_orders": [{"order": "the ground state's order (spins opposed in none of the Mn–Mn pairs at 3.29 Å, none at 4.65 Å and all at 10.01 Å)", "energy_meV_per_magnetic_atom": -9.0}, {"order": "spins opposed in none of the Mn–Mn pairs at 3.29 Å, none at 4.65 Å and half at 10.01 Å", "energy_meV_per_magnetic_atom": -3.9}, {"order": "parallel spins", "energy_meV_per_magnetic_atom": 0}, {"order": "spins opposed in half of the Mn–Mn pairs at 3.29 Å, all at 4.65 Å and none at 10.01 Å", "energy_meV_per_magnetic_atom": 265}, {"order": "spins opposed in all of the Mn–Mn pairs at 3.29 Å, none at 4.65 Å and all at 10.01 Å", "energy_meV_per_magnetic_atom": 461}]}, "structure": {"cell": {"a": 3.291, "c": 10.049}, "sites": [["Zr", "1a", 0, 0, 0], ["Zr", "2g", 0, 0, 0.326], ["Mn", "1d", 0.5, 0.5, 0.5], ["Ir", "2h", 0.5, 0.5, 0.1588]], "relaxed_in": "r²SCAN", "starting_structure": "a guess, made by putting other elements into a known structure and scaling its cell"}, "ground_state": {"method": "r²SCAN", "program": "dft", "energy_above_hull_meV_per_atom": 119}, "notes_on_the_results": {"notes": ["By their coarse meshes of k-points, the list's energies can be several meV off.", "Spins are parallel out to 9.87 Å, and opposed in all of the Mn–Mn pairs at 10.05 Å and in none at 10.41 Å. The spins form alternating (001) layers, 10.0 Å apart.", "This is the lowest state found from nine collinear starts. The list's distances and energies, per Mn, are from rougher runs with fewer k-points, on the structure relaxed from parallel spins. With the two compared states relaxed and with the full k-points, this state lies 16.7 meV per Mn below parallel spins. The list leaves out further states, from +271 up."]}}